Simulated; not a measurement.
{"title": "Ordered monolayers of R–COOH (R = 12,12,12-trifluorododecyl) on bare Cu(111)", "method": "Plane-wave PAW DFT in VASP 6.6.1, at 0 K with no vibrations. rev-vdW-DF2 relaxed the structures, and r²SCAN+rVV10, optB88-vdW and BEEF-vdW are single points on those. The three vdW-DFs use VASP's recommended PAW datasets at 500 eV, and r²SCAN+rVV10 harder ones at 600 eV. The single points have real-space projectors, a dipole correction and on a metal a finer mesh of k-points than the relaxations. Smearing is Gaussian, of 0.15 eV on a metal and otherwise 0.03, and energies are extrapolated to none. At each density, rigid molecules with extended chains were packed from random starts, the learned potential PET-MAD-S with D3 relaxed and varied the best of those, and DFT relaxed the lowest few. The free molecule is the lowest of up to four conformers, with its chain extended.", "known_errors": "This kind of calculation missed our marks against measured monolayers, each of which was compared at its measured density, or else at the one with the lowest energy per molecule. For 33 layers the change of work function was off by 0.5 to 0.6 eV (69 to 87%, by the functional), mostly too negative, which is about as poor as guessing one value. Only 8 of those were measured from a clean face, and there rev-vdW-DF2 was off by 0.4 eV (56%). The tilts of 22 were off by 23° (109%), mostly too large. The thicknesses of 13 were off by 18%, and the densities of 18 by 19%, both mostly too small. The energies are unchecked. A second, harder search of 55 random layers found a packing over 0.1 eV lower for 3 of them, by up to 0.3 eV (16%). It moved their changes of work function, which depend strongly on the packing, by about 0.14 eV (12%) on average, and by up to 1.6 eV. Finer k-points moved 16 layers' energies by at most 0.02 eV (0.3% on average). The layer is a perfect crystal with at most three molecules in its cell, on a flat face. So small a cell can space the heads unevenly, which overstates a layer's crowding. A real layer has disordered chains, domains and pinholes, and may rebuild the face, as thiolates do on Cu, Ag and Au by binding adatoms. The search started from the stated form of the head, with acidic protons free to move, so another form may be lower. No barrier to forming the layer, or to its falling apart, was calculated. The energies leave out the entropy that a gas loses on binding, and any solvent, so they don't by themselves say which density forms. ", "face": {"name": "bare Cu(111)", "made": "The slab was cut from the bulk crystal, with 4 atomic layers. The lowest 2 are held at the bulk's places. It keeps the lattice constants of r²SCAN+rVV10, and was relaxed again in each layer's own cell."}, "molecule": {"formula": "C₁₃H₂₃F₃O₂", "smiles": "OC(=O)CCCCCCCCCCCC(F)(F)F", "R": "12,12,12-trifluorododecyl"}, "equation": "R–COOH → RCOO* + ½ H₂", "notation": "* marks what is on the face, and a negative energy is downhill from the clean face and the gas. A tilt is from the face's normal, and the thickness runs from the clean face's highest atom to each molecule's highest, both other than H, and is averaged over the cell's molecules. The change of work function is that of the vacuum level over the face, against that under the slab.", "layers": [{"molecules_per_nm²": 4.55, "area_per_molecule_Å²": 22.0, "molecules_in_the_cell": 1, "k_points": "9×9", "energy_of_the_equation_per_molecule_eV": {"rev-vdW-DF2": -1.57, "r²SCAN+rVV10": -1.85, "optB88-vdW": -2.14, "BEEF-vdW": -1.12}, "energy_per_area_in_rev-vdW-DF2_eV_per_nm²": -7.1, "change_of_work_function_eV": {"rev-vdW-DF2": 0.29, "r²SCAN+rVV10": 0.25, "optB88-vdW": 0.36, "BEEF-vdW": 0.49}, "work_function_of_the_clean_slab_eV": {"rev-vdW-DF2": 5.08, "r²SCAN+rVV10": 4.96, "optB88-vdW": 5.09, "BEEF-vdW": 4.98}, "tilt_of_each_tail_degrees": [38], "thickness_Å": 15.9, "gauche_bonds_within_the_cell's_tails": 0, "each_molecule's_bonds_to_the_face_Å": ["O–Cu 2.02, O–Cu 2.04"], "packings_relaxed_with_the_potential": 75, "DFT's_other_packings_above_it_eV_per_molecule": [0.0, 0.05]}, {"molecules_per_nm²": 3.64, "area_per_molecule_Å²": 27.4, "molecules_in_the_cell": 1, "k_points": "7×10", "energy_of_the_equation_per_molecule_eV": {"rev-vdW-DF2": -1.52, "r²SCAN+rVV10": -1.77, "optB88-vdW": -2.03, "BEEF-vdW": -1.22}, "energy_per_area_in_rev-vdW-DF2_eV_per_nm²": -5.5, "change_of_work_function_eV": {"rev-vdW-DF2": -0.17, "r²SCAN+rVV10": -0.22, "optB88-vdW": -0.14, "BEEF-vdW": -0.01}, "work_function_of_the_clean_slab_eV": {"rev-vdW-DF2": 5.07, "r²SCAN+rVV10": 4.95, "optB88-vdW": 5.08, "BEEF-vdW": 4.99}, "tilt_of_each_tail_degrees": [48], "thickness_Å": 14.3, "gauche_bonds_within_the_cell's_tails": 0, "each_molecule's_bonds_to_the_face_Å": ["O–Cu 2.00, O–Cu 2.00"], "packings_relaxed_with_the_potential": 73, "DFT's_other_packings_above_it_eV_per_molecule": [0.07, 0.1]}, {"molecules_per_nm²": 3.04, "area_per_molecule_Å²": 32.9, "molecules_in_the_cell": 1, "k_points": "6×8", "energy_of_the_equation_per_molecule_eV": {"rev-vdW-DF2": -1.52, "r²SCAN+rVV10": -1.75, "optB88-vdW": -2.04, "BEEF-vdW": -1.21}, "energy_per_area_in_rev-vdW-DF2_eV_per_nm²": -4.6, "change_of_work_function_eV": {"rev-vdW-DF2": -0.24, "r²SCAN+rVV10": -0.29, "optB88-vdW": -0.19, "BEEF-vdW": -0.1}, "work_function_of_the_clean_slab_eV": {"rev-vdW-DF2": 5.06, "r²SCAN+rVV10": 4.94, "optB88-vdW": 5.06, "BEEF-vdW": 4.98}, "tilt_of_each_tail_degrees": [57], "thickness_Å": 12.1, "gauche_bonds_within_the_cell's_tails": 0, "each_molecule's_bonds_to_the_face_Å": ["O–Cu 1.99, O–Cu 2.01"], "packings_relaxed_with_the_potential": 80, "DFT's_other_packings_above_it_eV_per_molecule": [0.0, 0.02]}], "between_the_densities": {"molecules_per_nm²_with_the_lowest_energy_per_molecule": {"rev-vdW-DF2": 4.55, "r²SCAN+rVV10": 4.55, "optB88-vdW": 4.55, "BEEF-vdW": 3.64}, "one_density_is_within_0.05_eV_of_the_lowest_in_every_method": false, "energy_of_each_added_molecule_eV": {"from 3.04 to 3.64 per nm²": {"rev-vdW-DF2": -1.5, "r²SCAN+rVV10": -1.9, "optB88-vdW": -2.0, "BEEF-vdW": -1.3}, "from 3.64 to 4.55 per nm²": {"rev-vdW-DF2": -1.8, "r²SCAN+rVV10": -2.1, "optB88-vdW": -2.6, "BEEF-vdW": -0.7}}, "note": "An added molecule's energy is a small difference between two layers, which magnifies their errors several times."}, "structure_of_one_layer": {"molecules_per_nm²": 4.55, "cell_Å": [[5.035, 0.0, 0.0], [2.518, 4.36, 0.0], [0.0, 0.0, 42.0]], "atoms_Å": ["Cu 3.78 3.63 1.00 held", "Cu 5.04 2.91 3.06 held", "Cu 6.28 2.17 5.12", "Cu 2.51 1.44 7.13", "Cu 2.52 1.45 1.00 held", "Cu 3.78 0.73 3.06 held", "Cu 5.04 0.01 5.15", "Cu 3.76 3.63 7.25", "Cu 6.29 3.63 1.00 held", "Cu 2.52 2.91 3.06 held", "Cu 3.79 2.19 5.17", "Cu 5.00 1.44 7.29", "Cu 5.04 1.45 1.00 held", "Cu 1.26 0.73 3.06 held", "Cu 2.51 -0.01 5.10", "Cu 6.29 3.61 7.13", "O 0.20 1.42 9.31", "C 1.24 0.82 9.73", "O 1.87 -0.09 9.07", "C 1.83 1.18 11.08", "C 1.40 2.53 11.64", "C 2.08 2.81 12.98", "C 1.70 4.15 13.61", "C 2.39 4.39 14.96", "C 2.02 5.72 15.61", "C 2.72 5.94 16.96", "C 2.35 7.26 17.63", "C 3.01 7.44 18.99", "C 2.60 8.74 19.69", "C 3.18 8.83 21.10", "C 2.74 10.05 21.86", "F 1.37 10.10 22.01", "F 3.10 11.21 21.20", "F 3.28 10.13 23.10", "H 1.57 0.36 11.78", "H 2.93 1.13 10.95", "H 0.30 2.56 11.74", "H 1.65 3.32 10.91", "H 1.83 1.99 13.69", "H 3.18 2.76 12.85", "H 1.95 4.97 12.92", "H 0.60 4.19 13.75", "H 3.49 4.34 14.82", "H 2.14 3.56 15.65", "H 0.93 5.77 15.75", "H 2.28 6.55 14.92", "H 3.82 5.89 16.82", "H 2.47 5.10 17.64", "H 1.25 7.31 17.75", "H 2.61 8.10 16.96", "H 4.11 7.42 18.88", "H 2.76 6.59 19.64", "H 1.50 8.78 19.74", "H 2.93 9.61 19.09", "H 4.28 8.85 21.09", "H 2.88 7.96 21.71"]}, "run_times": ["rev-vdW-DF2 relaxation of a molecule in VASP, with the learned potential PET-MAD-S choosing the steps, 2 runs (41 atoms): 472 to 849 s each on 32 vCPUs (AMD EPYC).", "single points of a molecule in VASP, in rev-vdW-DF2, optB88-vdW, BEEF-vdW (41 atoms): 527 s on 32 vCPUs (AMD EPYC).", "single points of a molecule in VASP, in r²SCAN+rVV10 (41 atoms): 388 s on 32 vCPUs (Intel Xeon).", "rev-vdW-DF2 relaxation of a molecule in VASP, with the learned potential PET-MAD-S choosing the steps (2 atoms): 160 s on 8 vCPUs (AMD EPYC).", "single points of a molecule in VASP, in rev-vdW-DF2, optB88-vdW, BEEF-vdW (2 atoms): 206 s on 8 vCPUs (AMD EPYC).", "single points of a molecule in VASP, in r²SCAN+rVV10 (2 atoms): 183 s on 8 vCPUs (AMD EPYC).", "search over packings with the learned potential PET-MAD-S and D3, 3 runs (56 to 64 atoms): 206 to 437 s each on 16 vCPUs (AMD EPYC, Intel Xeon).", "rev-vdW-DF2 relaxation in VASP, with the learned potential PET-MAD-S choosing the steps, 9 runs (56 to 64 atoms): 1,272 to 4,084 s each on 32 vCPUs (AMD EPYC, Intel Xeon).", "rev-vdW-DF2 relaxation in VASP, with the learned potential PET-MAD-S choosing the steps, 8 runs (16 to 24 atoms): 488 to 1,150 s each on 16 vCPUs (AMD EPYC, Intel Xeon).", "single points in VASP, in rev-vdW-DF2, optB88-vdW, BEEF-vdW, 5 runs (56 to 64 atoms): 1,357 to 2,017 s each on 32 vCPUs (AMD EPYC, Intel Xeon).", "single points in VASP, in rev-vdW-DF2, optB88-vdW, BEEF-vdW, 5 runs (16 to 24 atoms): 1,524 to 2,620 s each on 16 vCPUs (AMD EPYC, Intel Xeon).", "single points in VASP, in r²SCAN+rVV10, 6 runs (16 to 64 atoms): 1,221 to 4,028 s each on 32 vCPUs (AMD EPYC, Intel Xeon).", "single points in VASP, in rev-vdW-DF2, with spin, 3 runs (56 to 64 atoms): 600 to 707 s each on 32 vCPUs (AMD EPYC, Intel Xeon)."]}